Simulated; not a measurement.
{"material": "Pnnm Zr₂Se(100) on I4₁/a SrZnF₄(112)", "family": "metals on semiconductors and insulators", "design": {"substrate": "SrZnF4", "film": "Zr2Se", "fit": 1}, "method": "One abrupt interface between two stoichiometric slabs in vacuum, at 0 K, with the film strained to the substrate. Indices are on the axes of each space group's standard setting. Each crystal was relaxed beforehand in r²SCAN+rVV10 in VASP. The learned potential PET-MAD ranked its faces and endings, and with D3 chose the arrangement, and but for magnetic metals and some other magnets set the film's thinning and inner displacements and each slab's far face, which DFT holds as they are. r²SCAN+rVV10 in our DFT code (PAW, 480 eV, dipole correction) relaxed up to 6 Å on each side of the interface, and the same atoms of each slab alone, for up to three pairs of endings. The values are those of the pair with the highest work of separation less the cost of its two cuts, which is the potential's less what the bare slabs gain in DFT. Band edges are those of the unstrained bulk crystals in HSE06, plus any spin–orbit shift from r²SCAN in VASP, lined up by the atoms' potentials in each slab's middle, and followed to the interface along any field there.", "check_against_measurements": {"summary": "The barriers were compared with published measurements on 249 pairs, whatever face was measured and with a pair's two barriers related by its measured gap, and were 0.45 eV off for electrons and 0.53 for holes (root mean square), with the largest misses on wide gaps. Their differences between two substrates under one metal beat predicting none, though for electrons only narrowly without the gaps of over 5 eV, but those between two metals on one substrate didn't: they were 0.44 eV off against 0.38, though 70% of those measured at 0.2 eV or more had the right sign. The works were compared with those of 62 pairs, mostly from liquid drops on ceramics or glass and then raised by 28% (the median by which the solid metals' calculated surface energies exceed their liquids' measured surface tensions), and were 0.76 J/m² too high on average, most of all on nitrides, SiC and diamond, and their differences were worse than predicting none (1.04 against 0.54 J/m²). The dipole is unchecked. Where two metals' barriers were calculated to differ by 0.65 eV or more, the measured difference was typically a third of that, so a ranking of metals is the calculation's, and may not hold in real contacts. The 25 electron barriers that were calculated at 0.6 eV or less, with 1.5 eV or more for holes, were 0.5 eV too low on average. About a fifth of the library was added after this comparison: most of its magnets, ordered alloys and semimetals, every crystal of over 24 atoms, and those with Pr, Nd or a noble gas. Eleven electron barriers with those metals, seven of them Cr's, were then 0.77 eV off, or 0.43 without Cr on BN, which was 2.2 eV too low. Three more were stopped unfinished.", "properties": {"electron barrier": {"bar": "missed, with an error in a change of substrate of 0.63 eV, against a bar of 0.40 and 1.31 for predicting no change", "least_change_taken_as_resolved": "0.65 eV"}, "hole barrier": {"bar": "missed, with an error in a change of substrate of 0.80 eV, against a bar of 0.40 and 1.71 for predicting no change", "least_change_taken_as_resolved": "0.8 eV"}}, "failed": {"a barrier's change between two metals on one substrate": "an error of 0.44 eV, against a bar of 0.40 and 0.38 for predicting no change", "work of separation": "an error in a change of 1.04 J/m², against a bar of 0.45 and 0.54 for predicting no change"}}, "warnings": ["Only those faces of Zr₂Se that have small cells were tried, so it may have one of lower energy.", "Nothing tests whether the two crystals would react, or whether this interface could be grown. Other faces, endings or oxygen contents can give very different values."], "caution": "Some of these results are doubtful; see the notes after them.", "substrate": {"formula": "SrZnF4", "space_group": "I4_1/a", "lattice_lengths_A": [5.427, 5.427, 11.55], "face": "(112)", "cells_in_the_ending": 1, "outer_planes_before_relaxing": "F, F₂ at 0.5 Å, Sr₂Zn₂F at 1.2 Å, F at 1.6 Å", "hse06_gap_eV": 7.66, "r2scan_rvv10_gap_without_spin_orbit_coupling_eV": 5.89, "spin_orbit_coupling_included": true, "bare_ionisation_energy_eV": 9.89, "bare_electron_affinity_eV": 2.24}, "film": {"formula": "Zr2Se", "space_group": "Pnnm", "lattice_lengths_A": [12.661, 15.819, 3.618], "face": "(100)", "cells_in_the_ending": 1, "outer_planes_before_relaxing": "Se, ZrSe at 0.8 Å, Zr at 1.3 Å, Zr at 1.7 Å", "note": "The lattice lengths are the unstrained crystal's, and the bare levels the strained film's.", "bare_work_function_eV": 4.06}, "fit": "2 cells of Zr₂Se(100) on 2 of SrZnF₄(112), with [001] along [11-1], in 106.4 Å² and 216 atoms; the film is strained by −3.0% and −4.2% in the plane and +3.1% along its normal", "values": {"electron_barrier_eV": 1.0, "hole_barrier_eV": 6.66, "work_of_separation_J_per_m2": 1.08, "shortest_distance_across_A": 2.14, "interface_dipole_eV": 0.82}, "standard_errors": {}, "definitions": {"electron_barrier_eV": "The substrate's conduction edge less the Fermi level.", "hole_barrier_eV": "The Fermi level less the substrate's valence edge.", "work_of_separation_J_per_m2": "The energy to part the interface into two relaxed slabs, with the film still strained.", "shortest_distance_across_A": "The shortest distance between an atom of the substrate and one of the film.", "interface_dipole_eV": "How far joining raises the film's levels against the substrate's, from where a common vacuum level puts them."}, "search": ["the learned potential PET-MAD, with D3's dispersion, relaxed 32 placings, and has a work of separation of 1.22 J/m² for this one", "SrZnF₄ ends, before relaxing and in one cell of its face, in F, F₂ at 0.5 Å, Sr₂Zn₂F at 1.2 Å, F at 1.6 Å", "Zr₂Se ends, before relaxing and in one cell of its face, in Se, ZrSe at 0.8 Å, Zr at 1.3 Å, Zr at 1.7 Å"], "other_endings": [], "bonding": "shortest distance across 2.14 Å (Zr–F, the film's atom first); contacts within 1.17 times their covalent radii and 0.7 Å of both atoms' shortest: Zr–F 6.6 per nm² at 2.14–2.44 Å, Se–Zn 1.9 per nm² at 2.52–2.60 Å, Zr–Zn 0.9 per nm² at 2.72 Å, Se–Sr 2.8 per nm² at 3.08–3.46 Å", "structure": {"cell_A": [[6.934, 0.0, 0.0], [0.0, 15.349, 0.0], [0.0, 0.0, 46.08]], "symbols": "F F F F Sr Sr Zn Zn F F F F F F F F Sr Sr Zn Zn F F F F F F F F Sr Sr Zn Zn F F F F F F F F Sr Sr Zn Zn F F F F F F F F Sr Sr Zn Zn F F F F F F F F Sr Sr Zn Zn F F F F F F F F Sr Sr Zn Zn F F F F F F F F Sr Sr Zn Zn F F F F F F F F Sr Sr Zn Zn F F F F F F F F Sr Sr Zn Zn F F F F F F F F Sr Sr Zn Zn F F F F F F F F Sr Sr Zn Zn F F F F Se Zr Se Zr Zr Zr Se Zr Zr Zr Zr Se Zr Zr Zr Se Zr Se Se Zr Se Zr Zr Zr Se Zr Zr Zr Zr Se Zr Zr Zr Se Zr Se Se Zr Se Zr Zr Zr Se Zr Zr Zr Zr Se Zr Zr Zr Se Zr Se Se Zr Se Zr Zr Zr Se Zr Zr Zr Zr Se Zr Zr Zr Se Zr Se", "substrate_atoms": 144, "positions_from_the_learned_potential_A": [[0.67, 4.0, 7.05], [3.84, 6.05, 7.15], [1.49, 0.56, 7.1], [4.16, 1.64, 7.53], [6.6, 1.85, 7.94], [3.05, 3.9, 7.92], [6.7, 5.42, 8.2], [3.12, 7.64, 7.86], [5.43, 4.03, 8.47], [1.59, 5.68, 8.81], [6.09, 7.19, 8.64], [1.68, 2.37, 9.26], [3.29, 7.49, 9.81], [5.97, 2.14, 10.31], [3.55, 4.12, 10.38], [6.38, 5.35, 10.73], [1.92, 5.79, 11.17], [5.37, 15.29, 11.09], [1.92, 1.93, 11.11], [5.3, 3.76, 11.09], [0.88, 0.33, 11.41], [3.63, 1.6, 11.91], [1.25, 3.53, 11.95], [3.97, 6.08, 12.42], [5.43, 3.52, 13.02], [1.22, 6.07, 13.5], [5.77, 0.32, 13.53], [1.58, 1.61, 14.03], [4.03, 1.92, 14.32], [0.56, 3.84, 14.32], [4.03, 5.76, 14.32], [0.56, 0.0, 14.32], [3.02, 4.15, 14.61], [5.76, 5.43, 15.1], [3.37, 7.36, 15.14], [6.1, 2.24, 15.62], [0.62, 7.35, 16.21], [3.34, 2.23, 16.69], [0.96, 4.16, 16.73], [3.7, 5.45, 17.23], [6.15, 5.76, 17.52], [2.69, 0.0, 17.52], [6.15, 1.92, 17.52], [2.69, 3.84, 17.52], [5.14, 0.31, 17.8], [0.95, 1.6, 18.3], [5.5, 3.53, 18.34], [1.29, 6.08, 18.82], [2.74, 3.52, 19.41], [5.67, 6.03, 19.96], [2.98, 0.03, 19.97], [5.87, 1.55, 20.32], [1.35, 1.81, 20.68], [4.77, 3.81, 20.61], [1.18, 5.83, 20.71], [4.73, 0.08, 20.79], [0.32, 4.13, 21.19], [3.02, 5.54, 21.26], [0.63, 7.52, 21.48], [3.63, 1.82, 21.77], [4.84, 7.28, 22.44], [0.24, 1.98, 22.87], [5.05, 3.93, 23.06], [0.76, 5.69, 23.45], [3.3, 5.87, 23.64], [0.08, 15.15, 23.91], [3.66, 2.34, 23.64], [0.17, 3.86, 23.34], [2.3, 1.05, 24.65], [5.17, 1.49, 24.51], [2.28, 3.63, 23.2], [5.35, 5.97, 25.0], [0.67, 11.68, 7.05], [3.84, 13.72, 7.15], [1.49, 8.24, 7.1], [4.16, 9.31, 7.53], [6.6, 9.52, 7.94], [3.05, 11.57, 7.92], [6.7, 13.1, 8.2], [3.12, 15.32, 7.86], [5.43, 11.71, 8.47], [1.59, 13.35, 8.81], [6.09, 14.86, 8.64], [1.68, 10.05, 9.26], [3.29, 15.17, 9.81], [5.97, 9.82, 10.31], [3.55, 11.79, 10.38], [6.38, 13.03, 10.73], [1.92, 13.46, 11.17], [5.37, 7.61, 11.09], [1.92, 9.6, 11.11], [5.3, 11.44, 11.09], [0.88, 8.0, 11.41], [3.63, 9.27, 11.91], [1.25, 11.2, 11.95], [3.97, 13.75, 12.42], [5.43, 11.19, 13.02], [1.22, 13.74, 13.5], [5.77, 8.0, 13.53], [1.58, 9.28, 14.03], [4.03, 9.59, 14.32], [0.56, 11.51, 14.32], [4.03, 13.43, 14.32], [0.56, 7.67, 14.32], [3.02, 11.82, 14.61], [5.76, 13.11, 15.1], [3.37, 15.04, 15.14], [6.1, 9.92, 15.62], [0.62, 15.03, 16.21], [3.34, 9.9, 16.69], [0.96, 11.83, 16.73], [3.7, 13.12, 17.23], [6.15, 13.43, 17.52], [2.69, 7.67, 17.52], [6.15, 9.59, 17.52], [2.69, 11.51, 17.52], [5.14, 7.98, 17.8], [0.95, 9.27, 18.3], [5.5, 11.2, 18.34], [1.29, 13.75, 18.82], [2.74, 11.19, 19.41], [5.42, 13.8, 19.96], [3.21, 8.21, 19.93], [5.86, 9.39, 20.62], [1.41, 9.68, 20.7], [4.84, 11.58, 20.68], [1.56, 13.4, 20.64], [4.94, 7.69, 20.55], [0.38, 11.88, 21.03], [3.1, 13.04, 21.77], [0.94, 14.88, 21.73], [3.22, 10.42, 22.37], [4.94, 14.86, 22.67], [1.02, 10.34, 24.37], [6.16, 12.67, 24.01], [1.82, 13.87, 25.35], [3.82, 13.27, 24.09], [6.67, 7.9, 23.85], [2.99, 9.73, 24.21], [6.91, 11.68, 25.58], [2.21, 8.01, 23.86], [4.86, 9.36, 24.5], [3.4, 11.29, 25.6], [5.27, 14.67, 25.75], [5.35, 11.31, 39.03], [3.61, 9.46, 38.13], [5.35, 14.91, 38.2], [3.61, 12.9, 37.61], [3.61, 5.9, 37.13], [5.34, 3.53, 36.87], [5.35, 7.99, 36.71], [3.61, 0.98, 36.68], [5.35, 10.83, 36.11], [5.35, 14.22, 35.35], [3.61, 8.64, 34.67], [5.35, 1.67, 34.72], [5.35, 6.07, 34.61], [3.61, 3.68, 34.16], [3.61, 12.17, 33.84], [5.35, 10.2, 33.33], [3.61, 0.32, 33.12], [3.61, 6.07, 32.54], [5.35, 13.74, 32.43], [5.35, 8.0, 31.84], [3.61, 2.53, 31.65], [5.34, 4.5, 31.17], [5.33, 11.38, 30.84], [3.6, 13.75, 30.31], [3.64, 9.4, 30.23], [5.34, 0.98, 30.28], [3.64, 6.57, 29.63], [3.65, 3.16, 28.87], [5.37, 8.72, 28.28], [3.6, 0.34, 28.22], [3.6, 11.24, 27.74], [5.36, 13.66, 27.72], [5.35, 5.33, 27.18], [3.54, 7.35, 26.81], [5.39, 1.65, 26.66], [3.58, 3.65, 26.04], [1.88, 11.31, 39.03], [0.15, 9.46, 38.13], [1.88, 14.91, 38.2], [0.14, 12.9, 37.61], [0.14, 5.9, 37.13], [1.88, 3.53, 36.87], [1.88, 7.99, 36.71], [0.15, 0.98, 36.68], [1.88, 10.83, 36.11], [1.88, 14.22, 35.35], [0.15, 8.64, 34.67], [1.88, 1.67, 34.72], [1.88, 6.07, 34.61], [0.15, 3.68, 34.16], [0.14, 12.17, 33.84], [1.88, 10.2, 33.33], [0.15, 0.32, 33.12], [0.15, 6.07, 32.54], [1.88, 13.74, 32.43], [1.88, 8.0, 31.84], [0.15, 2.53, 31.65], [1.88, 4.5, 31.11], [1.91, 11.36, 30.86], [0.15, 13.76, 30.31], [0.14, 9.37, 30.29], [1.89, 0.99, 30.24], [0.12, 6.55, 29.64], [0.1, 3.19, 28.87], [1.87, 8.73, 28.36], [0.15, 0.35, 28.25], [0.17, 11.32, 28.32], [1.85, 13.68, 27.53], [1.88, 5.23, 27.46], [0.23, 7.32, 26.85], [1.86, 1.71, 26.72], [0.18, 3.63, 25.95]], "relaxed_positions_A": [[0.67, 4.0, 7.05], [3.84, 6.05, 7.15], [1.49, 0.56, 7.1], [4.16, 1.64, 7.53], [6.6, 1.85, 7.94], [3.05, 3.9, 7.92], [6.7, 5.42, 8.2], [3.12, 7.64, 7.86], [5.43, 4.03, 8.47], [1.59, 5.68, 8.81], [6.09, 7.19, 8.64], [1.68, 2.37, 9.26], [3.29, 7.49, 9.81], [5.97, 2.14, 10.31], [3.55, 4.12, 10.38], [6.38, 5.35, 10.73], [1.92, 5.79, 11.17], [5.37, 15.29, 11.09], [1.92, 1.93, 11.11], [5.3, 3.76, 11.09], [0.88, 0.33, 11.41], [3.63, 1.6, 11.91], [1.25, 3.53, 11.95], [3.97, 6.08, 12.42], [5.43, 3.52, 13.02], [1.22, 6.07, 13.5], [5.77, 0.32, 13.53], [1.58, 1.61, 14.03], [4.03, 1.92, 14.32], [0.56, 3.84, 14.32], [4.03, 5.76, 14.32], [0.56, 0.0, 14.32], [3.02, 4.15, 14.61], [5.76, 5.43, 15.1], [3.37, 7.36, 15.14], [6.1, 2.24, 15.62], [0.62, 7.35, 16.21], [3.34, 2.23, 16.69], [0.96, 4.16, 16.73], [3.7, 5.45, 17.23], [6.15, 5.76, 17.52], [2.69, 0.0, 17.52], [6.15, 1.92, 17.52], [2.69, 3.84, 17.52], [5.14, 0.31, 17.8], [0.95, 1.6, 18.3], [5.5, 3.53, 18.34], [1.29, 6.08, 18.82], [2.74, 3.52, 19.41], [5.52, 6.01, 19.84], [3.01, 0.12, 19.91], [5.87, 1.55, 20.24], [1.36, 1.86, 20.71], [4.77, 3.8, 20.64], [1.18, 5.81, 20.75], [4.74, 0.1, 20.79], [0.27, 4.12, 21.06], [3.03, 5.58, 21.22], [0.45, 7.51, 21.28], [3.67, 1.78, 21.8], [4.84, 7.25, 22.39], [0.17, 2.01, 22.81], [5.04, 3.96, 23.04], [0.75, 5.71, 23.21], [3.29, 5.88, 23.61], [0.1, 15.17, 23.9], [3.62, 2.39, 23.68], [0.14, 3.87, 23.39], [2.29, 1.06, 24.56], [5.14, 1.44, 24.45], [2.25, 3.63, 23.03], [5.36, 5.97, 24.9], [0.67, 11.68, 7.05], [3.84, 13.72, 7.15], [1.49, 8.24, 7.1], [4.16, 9.31, 7.53], [6.6, 9.52, 7.94], [3.05, 11.57, 7.92], [6.7, 13.1, 8.2], [3.12, 15.32, 7.86], [5.43, 11.71, 8.47], [1.59, 13.35, 8.81], [6.09, 14.86, 8.64], [1.68, 10.05, 9.26], [3.29, 15.17, 9.81], [5.97, 9.82, 10.31], [3.55, 11.79, 10.38], [6.38, 13.03, 10.73], [1.92, 13.46, 11.17], [5.37, 7.61, 11.09], [1.92, 9.6, 11.11], [5.3, 11.44, 11.09], [0.88, 8.0, 11.41], [3.63, 9.27, 11.91], [1.25, 11.2, 11.95], [3.97, 13.75, 12.42], [5.43, 11.19, 13.02], [1.22, 13.74, 13.5], [5.77, 8.0, 13.53], [1.58, 9.28, 14.03], [4.03, 9.59, 14.32], [0.56, 11.51, 14.32], [4.03, 13.43, 14.32], [0.56, 7.67, 14.32], [3.02, 11.82, 14.61], [5.76, 13.11, 15.1], [3.37, 15.04, 15.14], [6.1, 9.92, 15.62], [0.62, 15.03, 16.21], [3.34, 9.9, 16.69], [0.96, 11.83, 16.73], [3.7, 13.12, 17.23], [6.15, 13.43, 17.52], [2.69, 7.67, 17.52], [6.15, 9.59, 17.52], [2.69, 11.51, 17.52], [5.14, 7.98, 17.8], [0.95, 9.27, 18.3], [5.5, 11.2, 18.34], [1.29, 13.75, 18.82], [2.74, 11.19, 19.41], [5.39, 13.81, 19.89], [3.24, 8.25, 19.9], [5.84, 9.44, 20.58], [1.44, 9.65, 20.77], [4.84, 11.62, 20.72], [1.52, 13.41, 20.66], [4.98, 7.71, 20.54], [0.38, 11.86, 20.98], [3.09, 13.11, 21.74], [0.9, 14.93, 21.67], [3.22, 10.52, 22.33], [5.01, 14.79, 22.59], [0.94, 10.24, 24.31], [6.21, 12.68, 23.92], [1.87, 13.9, 25.32], [3.86, 13.27, 24.09], [6.63, 7.88, 23.84], [2.91, 9.71, 24.13], [6.9, 11.75, 25.59], [2.16, 8.05, 23.46], [4.76, 9.26, 24.39], [3.32, 11.24, 25.45], [5.26, 14.64, 25.7], [5.33, 11.3, 38.99], [3.6, 9.45, 38.1], [5.33, 14.9, 38.17], [3.6, 12.89, 37.58], [3.59, 5.89, 37.1], [5.33, 3.53, 36.84], [5.33, 7.98, 36.68], [3.6, 0.98, 36.65], [5.33, 10.82, 36.08], [5.33, 14.21, 35.31], [3.6, 8.63, 34.64], [5.33, 1.67, 34.69], [5.33, 6.07, 34.58], [3.6, 3.67, 34.12], [3.6, 12.17, 33.8], [5.33, 10.2, 33.29], [3.6, 0.31, 33.09], [3.6, 6.07, 32.51], [5.33, 13.73, 32.39], [5.33, 7.99, 31.8], [3.59, 2.53, 31.61], [5.33, 4.49, 31.15], [5.32, 11.35, 30.78], [3.59, 13.72, 30.28], [3.61, 9.38, 30.22], [5.32, 0.93, 30.25], [3.62, 6.58, 29.59], [3.63, 3.1, 28.79], [5.35, 8.7, 28.25], [3.59, 0.28, 28.18], [3.53, 11.14, 27.58], [5.34, 13.57, 27.67], [5.33, 5.31, 27.12], [3.51, 7.33, 26.74], [5.45, 1.56, 26.59], [3.57, 3.6, 25.98], [1.86, 11.3, 38.99], [0.13, 9.45, 38.1], [1.86, 14.9, 38.17], [0.13, 12.89, 37.58], [0.13, 5.89, 37.1], [1.86, 3.53, 36.84], [1.86, 7.98, 36.68], [0.13, 0.98, 36.65], [1.86, 10.82, 36.08], [1.86, 14.21, 35.31], [0.13, 8.63, 34.64], [1.86, 1.67, 34.69], [1.86, 6.07, 34.58], [0.13, 3.67, 34.12], [0.13, 12.17, 33.8], [1.86, 10.2, 33.29], [0.13, 0.31, 33.09], [0.13, 6.07, 32.51], [1.86, 13.73, 32.39], [1.86, 7.99, 31.8], [0.14, 2.53, 31.6], [1.87, 4.51, 31.1], [1.88, 11.34, 30.79], [0.13, 13.74, 30.31], [0.12, 9.35, 30.29], [1.89, 0.95, 30.23], [0.1, 6.56, 29.61], [0.1, 3.14, 28.81], [1.84, 8.7, 28.33], [0.15, 0.3, 28.27], [0.16, 11.25, 28.25], [1.85, 13.6, 27.5], [1.86, 5.22, 27.38], [0.21, 7.29, 26.81], [1.79, 1.66, 26.68], [0.16, 3.63, 25.9]], "largest_force_eV_per_A": 0.077}, "notes_on_the_results": {"known_limit": "The crystals have begun to react or mix, which the values include, where atoms have lost at least half of their shortest bonds to their own crystal and are bonded to the other: 1 F of SrZnF₄ (from Zn to Zr). Against measurements of liquid metals on crystals with a gap, this method's works of separation did worse than predicting no change. They are those of ideal, clean faces, and can be many times the measured ones, above all on diamond, SiC and nitrides. Our DFT code often warns that a k-mesh, which is shifted off Γ, lacks the crystal's symmetry. For 107 bulk crystals with that warning, the HSE06 gaps were within 0.1 eV of VASP's. Its effect on the slabs is untested.", "warnings": ["The joined cell has rearranged, moving an atom of F in SrZnF₄ by 2.1 Å, and another search could end elsewhere."]}, "run_times": ["structure search with the learned potential PET-MAD and D3 (216 atoms): 625 s on 16 vCPUs (AMD EPYC).", "r²SCAN+rVV10 potentials and edges of a bulk crystal in our DFT code (12 atoms): 11 s on 16 vCPUs (Intel Xeon).", "HSE06 band edges of a bulk crystal in our DFT code (12 atoms): 19 s on 16 vCPUs (AMD EPYC).", "r²SCAN+rVV10 relaxation of a slab in our DFT code, 3 runs (72 to 216 atoms): 113 to 892 s each on 16 vCPUs (AMD EPYC).", "r²SCAN+rVV10 single point of a slab in our DFT code (216 atoms): 273 s on 60 vCPUs (AMD EPYC).", "r²SCAN+rVV10 single point of a slab in our DFT code, 2 runs (72 to 144 atoms): 80 to 185 s each on 16 vCPUs (AMD EPYC)."]}